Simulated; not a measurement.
{"material": "P4₁2₁2 SiO₂(101) on P-3m1 SbTe(0001)", "family": "junctions of semiconductors and insulators", "design": {"substrate": "SbTe", "film": "SiO2 P4_12_12", "fit": 1}, "method": "Our DFT code. r²SCAN+rVV10 with PAW at 480 eV and a dipole correction, on two stoichiometric slabs that meet at one interface, in vacuum. A metal's slab is about 12 Å thick, and another's about 18 to 22 Å, or less in the densest crystals. The learned potential PET-MAD, with D3, thins the strained film, relaxes each slab's far face, and searches the placings of a few stored endings. It moves a magnetic metal, and some other magnets, only as a whole, and those thin as a usual metal does. For up to three pairs of endings, DFT then relaxes up to 6 Å on each side of the interface, with the rest of the film rigid, and the same atoms of each slab alone. The values are those of the pair with the highest work of separation less the cost of its two cuts, which is the potential's less what the bare slabs gain in DFT. Band edges are the unstrained bulk crystals' in HSE06, plus spin–orbit shifts from r²SCAN in VASP where an element is as heavy as Cu (in a magnet, only with Se, Br, Te or I). They are lined up by the atoms' potentials in each slab's middle, and followed to the interface along any field there. Where a metal's carriers enter r²SCAN's own bands, they are read just behind the relaxed atoms. The crystals were relaxed once beforehand in VASP's r²SCAN+rVV10, and PET-MAD ranked their faces.", "check_against_measurements": {"summary": "The valence offsets were compared with published measurements on 103 pairs, whatever face was measured, and the conduction offsets on 40, many of them derived from measured gaps. They were 0.91 and 0.93 eV off (root mean square). Half of the valence offsets were within 0.38 eV, but 19 missed by over 1 eV, and the worst by 3.9 eV. Sorted afterwards, those with a face that is said to be made neutral by a partly filled plane, or with a warning of a field, did no better than predicting no change, and those with a gap of over 6 eV were about 1.2 eV off. The work and the dipole are unchecked. About a fifth of the library was added after this comparison: most of its magnets, ordered alloys and semimetals, every crystal of over 24 atoms, and those with Pr, Nd or a noble gas.", "properties": {"valence offset": {"bar": "missed, with a mean error in a change of 0.92 eV, against a bar of 0.35 and 1.76 for predicting no change", "least_change_taken_as_resolved": "0.95 eV"}, "conduction offset": {"bar": "missed, with a mean error in a change of 0.70 eV, against a bar of 0.35 and 1.42 for predicting no change", "least_change_taken_as_resolved": "0.95 eV"}}}, "no_result": "The band edges of bulk SbTe couldn't be calculated, so no DFT was run on the interface. The electrons did not reach self-consistency.", "run_times": ["r²SCAN+rVV10 potentials and edges of a bulk crystal in our DFT code, 2 runs (12 atoms): 4 to 6 s each on 16 vCPUs (AMD EPYC).", "HSE06 band edges of a bulk crystal in our DFT code, 2 runs (12 atoms): 8 to 38 s each on 16 vCPUs (AMD EPYC).", "a step, with no result: 763 s on 16 vCPUs (AMD EPYC).", "structure search with the learned potential PET-MAD and D3 (276 atoms): 1,103 s on 16 vCPUs (AMD EPYC)."]}